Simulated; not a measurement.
{"property": "nucleation of a metal on a surface: a small cluster, flat against heaped", "metal": "Cu", "atoms": 2, "substrate": "Ru(0001), with a quarter layer of O in hcp hollows (2×2)", "series": ["Cu clusters on Ru(0001), with a quarter layer of O in hcp hollows (2×2), by the number of atoms", "Clusters of 2 atoms on Ru(0001), with a quarter layer of O in hcp hollows (2×2), by the metal", "Clusters of 2 Cu atoms, by the substrate"], "slab": "The slab was cut from the bulk crystal, with 4 atomic layers. The lowest 2 are held at the bulk's places. Its cell has 68 atoms.", "method": "Plane-wave PAW DFT, with a dipole correction, a 3×3 k-mesh and 0.15 eV of Gaussian smearing, from which the energies are extrapolated to none. r²SCAN+rVV10 (cutoff 570 eV) chose the structures. RPBE (510 eV) and PBEsol (510 eV) relaxed those again wherever they give a value, with no wider search. All are on r²SCAN+rVV10's lattice. In the DFT code each final energy had a search for lower electronic states with collinear spins, which doesn't try every magnetic order. There is no spin–orbit, zero-point or thermal term, and no vibrations were calculated. The free atom is in each method's lowest state, which needn't be the real atom's.", "search": "The learned potentials PET-MAD-S v1.6.0 and PET-OMat-S v1.0.0 (with D3) and a third one relaxed 350 random, grown and altered starts, and any that split or came within 4.3 Å of its periodic image was dropped. r²SCAN+rVV10 at 450 eV on a 2×2 k-mesh shifted off Γ began to relax 10 of their low structures, and went on with 5, of which 2 had the full settings. A potential also chose some of the relaxations' steps, but every structure here ends on DFT's own forces (at most 0.06 eV/Å, or 0.08 in the other relaxed methods).", "definitions": "A cluster is heaped if an atom sits on top of others, or stands over 1.2 Å above one and clearly further from the slab, so an upright one counts. Any other is called flat, and can be tilted, puckered or even three-dimensional. Either may be a saddle. One under which a bond of the slab has parted counts apart, as reacted. Reactions, alloying and defects weren't searched for. But for their difference, the energies are of the lower of flat and heaped, and a positive binding is a gain.", "known_errors": "This method missed our own marks against measurements. In r²SCAN+rVV10, dimers' binding on metals had a median error of 47% (0.09 eV; always guessing the measured median gives 34%), too strong in 6 of 14, with the right sign in 10 of 11 changes over 0.1 eV. Lone atoms' binding, nearly all on metals, had a median error of 26% (0.53 eV; always guessing the measured median gives 15%), too strong in 21 of 26, with the right sign in 48 of 62 changes over 0.1 eV. Whether the flat cluster of six is the lower gave the observed wetting in 50 of 59 pairs, and wrongly said 'wets' in 9 and 'does not wet' in 0, while guessing that metals alone are wetted gets 50. No nitride, silica or passivated face was among these. A search of twice the effort from another seed, on 25 random pairs of this sort, ended over 0.1 eV lower for 8 of 129 structures and as much higher for 1 (by at most 1.2 eV, or 11% of that one's binding against free atoms). It found 6 forms that the first hadn't, and missed 3. With a denser mesh (and a metal one layer thicker) or a wider sheet, the binding per atom of 12 clusters of four against free atoms moved by at most 0.09 eV (2%). Heaped less flat moved by at most 0.11 eV (10% of its mean size), but for one case whose new search missed the lowest heap, by 2.0 eV.", "doubts": ["Some of these results are doubtful; see the notes after them."], "energies_eV": {"binding per atom, against lone adatoms": {"r²SCAN+rVV10": 0.18, "RPBE": 0.06, "PBEsol": 0.13}, "binding of the last atom, against a lone adatom": {"r²SCAN+rVV10": 0.37, "RPBE": 0.12, "PBEsol": 0.27}, "energy per atom over the bulk metal": {"r²SCAN+rVV10": 0.79, "RPBE": 0.67, "PBEsol": 0.79}, "binding per atom, against free atoms": {"r²SCAN+rVV10": 3.35, "RPBE": 2.37, "PBEsol": 3.29}}, "agreement_on_the_sign": {"binding per atom, against lone adatoms": "all 3 methods agree"}, "forms_not_found": {"heaped": "Of the heaped structures that r²SCAN+rVV10 followed, 2 became flat."}, "structures_in_r²SCAN+rVV10": {"surface_cell_ang": [[10.79, 0.0], [-5.39, 9.34]], "flat": {"shape": "a line", "raised_atoms": 0, "distances_between_neighbours_ang": [2.42], "each_atom's_nearest_in_the_slab_ang": ["Ru 2.44, Ru 2.62, Ru 2.62", "O 2.06"], "heights_over_the_clean_slab's_highest_atom_but_H_ang": [0.85, 0.88], "largest_move_of_a_slab_atom_but_H_ang": 0.1, "bader_charge_e": 0.41, "atoms'_Hirshfeld_moments_muB": [0.0, 0.0], "moment_of_the_cell_muB": 0.0, "work_function_eV": 4.67, "binding_within_the_cluster_lifted_off_and_frozen_eV": 2.06, "binding_of_that_frozen_cluster_to_the_slab_eV": 4.63, "distance_to_its_periodic_image_ang": 8.8, "atoms_from_its_middle_ang": ["Cu -1.05 0.60 -0.01", "Cu 1.05 -0.60 0.01"], "nearest_slab_atoms_ang": ["O 2.71 -1.56 -0.76", "Ru 0.01 0.00 -2.13", "Ru -1.42 2.31 -1.97", "Ru -2.71 0.08 -1.97", "Ru 1.28 -2.39 -1.99", "Ru 2.71 0.09 -1.99", "O 0.02 3.17 -0.85", "O -2.74 -1.60 -0.85"]}}, "lone_adatom": {"binding_against_the_free_atom_eV": {"r²SCAN+rVV10": 3.16, "RPBE": 2.31, "PBEsol": 3.16}, "in_r²SCAN+rVV10": {"each_atom's_nearest_in_the_slab_ang": ["Ru 2.50, Ru 2.50, Ru 2.51"], "heights_over_the_clean_slab's_highest_atom_but_H_ang": [0.88], "largest_move_of_a_slab_atom_but_H_ang": 0.05, "bader_charge_e": 0.19, "atoms'_Hirshfeld_moments_muB": [0.0], "moment_of_the_cell_muB": 0.0, "work_function_eV": 4.73}}, "free_atom's_unpaired_electrons": {"r²SCAN+rVV10": 1.0, "RPBE": 1.0, "PBEsol": 1.0}, "bulk_metal_cohesive_energy_eV": {"r²SCAN+rVV10": 4.14, "RPBE": 3.04, "PBEsol": 4.08}, "clean_slab_in_r²SCAN+rVV10": {"work_function_eV": 5.3}, "notes_on_the_results": {"doubts": ["The clean slab is magnetic in r²SCAN+rVV10, which may be an artefact, and the energies there include whatever of that magnetism the metal quenches."]}, "run_times": ["relaxations with a learned potential, and not DFT, 5 runs (69 to 70 atoms): 1 to 6 s each on one shared H100.", "search for a cluster's structures on the learned potential PET-MAD-S v1.6.0, 2 runs (69 to 70 atoms): 177 to 340 s each on 8 vCPUs (AMD EPYC).", "search for a cluster's structures on the learned potential PET-OMat-S v1.0.0, 2 runs (69 to 70 atoms): 110 to 293 s each on 8 vCPUs (AMD EPYC).", "r²SCAN+rVV10 points of a first look at a cluster, in the DFT code, 11 runs (69 to 70 atoms): 73 to 508 s each on 8 vCPUs (AMD EPYC, Intel Xeon).", "r²SCAN+rVV10 points of a first look at a cluster (first steps chosen on PET-MAD-S v1.6.0, corrected to them), in the DFT code, 8 runs (69 to 70 atoms): 76 to 546 s each on 8 vCPUs (AMD EPYC, Intel Xeon).", "r²SCAN+rVV10 points of a first look at a cluster (first steps chosen on PET-OMat-S v1.0.0, corrected to them), in the DFT code, 5 runs (69 to 70 atoms): 109 to 458 s each on 8 vCPUs (Intel Xeon).", "r²SCAN+rVV10 points that relax a cluster (first steps chosen on PET-OMat-S v1.0.0, corrected to them), in the DFT code, 2 runs (70 atoms): 449 to 536 s each on 8 vCPUs (Intel Xeon).", "r²SCAN+rVV10 points that relax a cluster, with the search for lower states, in the DFT code (70 atoms): 1,902 s on 16 vCPUs (AMD EPYC).", "r²SCAN+rVV10 points that relax a cluster, with the search for lower states (first steps chosen on PET-OMat-S v1.0.0, corrected to them), in the DFT code, 3 runs (69 to 70 atoms): 1,655 to 1,797 s each on 16 vCPUs (AMD EPYC, Intel Xeon).", "RPBE points that relax a cluster, with the search for lower states, in the DFT code (70 atoms): 480 s on 16 vCPUs (Intel Xeon).", "PBEsol points that relax a cluster, with the search for lower states, in the DFT code (70 atoms): 272 s on 16 vCPUs (AMD EPYC).", "r²SCAN+rVV10 single points of a cluster lifted off its slab, with the search for lower states, in the DFT code (2 atoms): 93 s on 8 vCPUs (Intel Xeon).", "r²SCAN+rVV10 relaxation of a clean slab (68 atoms): 922 s on 16 vCPUs (AMD EPYC).", "test of whether clusters break a slab's bonds, on the learned potential PET-MAD-S v1.6.0 (72 atoms): 71 s on 4 vCPUs (Intel Xeon).", "test of whether clusters break a slab's bonds, on the learned potential PET-OMat-S v1.0.0 (72 atoms): 46 s on 4 vCPUs (Intel Xeon).", "drawing of a cluster's random starts, 14 runs (69 to 74 atoms): 2 to 3 s each on 4 vCPUs (AMD EPYC).", "r²SCAN+rVV10 points that relax a cluster, with the search for lower states (first steps chosen on PET-MAD-S v1.6.0, corrected to them), in the DFT code, 2 runs (69 atoms): 1,163 to 2,282 s each on 16 vCPUs (AMD EPYC, Intel Xeon).", "RPBE relaxation of a clean slab, 2 runs (68 atoms): 31 to 399 s each on 16 vCPUs (AMD EPYC).", "RPBE points that relax a cluster, with the search for lower states (first steps chosen on PET-MAD-S v1.6.0, corrected to them), in the DFT code, 2 runs (69 atoms): 417 to 606 s each on 16 vCPUs (Intel Xeon).", "PBEsol relaxation of a clean slab, 2 runs (68 atoms): 29 to 449 s each on 16 vCPUs (AMD EPYC).", "PBEsol points that relax a cluster, with the search for lower states (first steps chosen on PET-MAD-S v1.6.0, corrected to them), in the DFT code, 2 runs (69 atoms): 380 to 394 s each on 16 vCPUs (AMD EPYC, Intel Xeon).", "r²SCAN+rVV10 single point of a clean slab, with the search for lower states, in the DFT code (68 atoms): 1,071 s on 16 vCPUs (AMD EPYC).", "r²SCAN+rVV10 states of a free atom in the DFT code (1 atoms): 40 s on 8 vCPUs (AMD EPYC).", "r²SCAN+rVV10 relaxation of a bulk metal in the DFT code (1 atoms): 10 s on 8 vCPUs (AMD EPYC).", "RPBE single point of a clean slab, with the search for lower states, in the DFT code (68 atoms): 249 s on 16 vCPUs (AMD EPYC).", "RPBE states of a free atom in the DFT code (1 atoms): 12 s on 8 vCPUs (AMD EPYC).", "RPBE relaxation of a bulk metal in the DFT code (1 atoms): 8 s on 8 vCPUs (AMD EPYC).", "PBEsol single point of a clean slab, with the search for lower states, in the DFT code (68 atoms): 247 s on 16 vCPUs (AMD EPYC).", "PBEsol states of a free atom in the DFT code (1 atoms): 11 s on 8 vCPUs (AMD EPYC).", "PBEsol relaxation of a bulk metal in the DFT code (1 atoms): 8 s on 8 vCPUs (AMD EPYC)."]}